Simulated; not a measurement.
{"formula": "Y3Au4Al4", "space_group": "Immm", "property": "plasma frequency and Fermi velocity", "method": {"name": "r²SCAN", "program": "The DFT code and BoltzTraP2 26.3.1", "known_error": "In our tests on 28 metals, its plasma frequencies missed the measured ones by 13% in the median and were mostly too high, most of all in the magnets Fe and FeSn, at 1.7 and 2.6 times the measured."}, "notes": ["BoltzTraP2 interpolated the bands from 3112 irreducible k-points. The sums over the Fermi surface are at 300 K, without spin–orbit coupling. The plasma frequency is Drude's, unscreened. All electrons are taken to have one mean free path λ, which isn't calculated. Correlations that make electrons heavier are left out."], "values": {"plasma_frequency_eV": 4.14, "rms_fermi_velocity_1e5_m_per_s": 5.12, "resistivity_times_mean_free_path_1e-16_ohm_m2": 15.5, "lowest_plasma_frequency_eV": 3.27, "highest_plasma_frequency_eV": 5.18, "resistivity_times_mean_free_path_along_best_axis_1e-16_ohm_m2": 9.46, "resistivity_times_mean_free_path_along_worst_axis_1e-16_ohm_m2": 29.0}, "structure": {"cell": {"a": 4.239, "b": 7.184, "c": 14.465}, "sites": [["Y", "2a", 0, 0, 0], ["Y", "4j", 0.5, 0, 0.3793], ["Au", "4h", 0, 0.2033, 0.5], ["Au", "4i", 0, 0, 0.2195], ["Al", "8l", 0, 0.3072, 0.3258]], "relaxed_in": "r²SCAN", "starting_structure": "a guess, made by putting other elements into another crystal's structure, and relaxing or resizing it with learned potentials"}, "ground_state": {"method": "r²SCAN", "program": "dft", "energy_above_hull_meV_per_atom": 1, "magnetic_order": "none"}, "notes_on_the_results": {"notes": ["The plasma frequency is 5.18 eV along a, 3.74 along b and 3.27 along c, with a root mean square of 4.14. On their own k-mesh, these sums have 0.50 states per eV and atom at the Fermi level.", "The resistivity times λ is 9.46 × 10⁻¹⁶ Ω m² along a, 18.6 along b and 29.0 along c, with a harmonic mean of 15.5."]}, "run_times": {"this_property": ["r²SCAN single point with band energies, 11 runs (11 atoms, 192 k-points): from 8 s (bands at 77 k-points) to 28 s (bands at 1,038 k-points) on 16 vCPUs (AMD EPYC), summing to 3.4 min.", "BoltzTraP2, band interpolation and Boltzmann transport, 5 runs (11 atoms, 7 bands): from 6 s (77 irreducible k-points) to 63 s (3,112 irreducible k-points) on 4 vCPUs (AMD EPYC), summing to 95 s.", "Together these used 61 vCPU-minutes."]}}